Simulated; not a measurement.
{"series": "Selective deposition: MoCl₅ [molybdenum pentachloride] on a layer of butanal on each surface", "what_changes": "the surface", "about": "These values are gathered from the members' own records, and the series may have further members that aren't given here. A pair of members is compared in the methods that have both. The methods disagree on it if two put it in opposite orders, each by more than any stated margin, and it's otherwise too close to tell if one is within that margin. Signs are counted likewise. A percentage is null where the mean size is within the margin. Agreement between methods doesn't show that they're right.", "quantities": [{"quantity": "the whole precursor's adsorption energy on the full layer, in eV", "methods_and_checks": ["Plane-wave PAW DFT on slabs in the DFT code. Learned potentials proposed the structures, r²SCAN+rVV10 converged them, and any other method is a single point on those. Energies have no zero-point terms. Each member has the fastest of its searched reactions, by transition-state theory at 250 °C and 10 Pa, so the sort can change along the series. A product can fall back until its by-product leaves, or until a further step uses it up, which is assumed to take a second. An H atom that splits off an arriving molecule on a metal is assumed not to return. The layer is one packing in a small periodic cell, on an ideal slab, and a missing molecule repeats in every cell. A real layer has a range of gaps, and boundaries and dirt, and can spread aside to make room. A co-reactant can also change it, as by hydrolysing a silane's remaining ligands. So these numbers don't say whether a real film grows. No barrier in a layer has been checked against a measurement. Forty cases on layers were searched again, from another seed and with twice the effort. In r²SCAN+rVV10, 76 bound states moved by 0.06 eV on average (5% of the binding), and three were lower by 0.2 to 0.9 eV. 126 reactions' tops moved by 0.15 eV (13% of their mean distance from the gas's level): 12 were lower by 0.2 to 1.3 eV, and 14 higher by 0.2 to 1.0. So the fastest rate at 250 °C moved over a hundredfold on 17 of 75 faces. Both searches share their potentials and their rules for sites, and can miss the same path. These are calculated steps on ideal slabs, and no forecast of whether or where a film grows, even where the methods agree. A rule that we built on such steps called 22 of 50 published cases of selective deposition rightly (44%), where always saying “no selectivity” gets 25."], "members": [{"member": "bare Co(0001)", "note": "It's held by a transfer of charge, with no bond, and so this depends on its coverage.", "r²SCAN+rVV10": -1.22, "rev-vdW-DF2": -0.87, "optB88-vdW": -1.07}, {"member": "bare Mo(110)", "note": "It binds more strongly beyond a barrier to its entry. It's held by a transfer of charge, with no bond, and so this depends on its coverage.", "r²SCAN+rVV10": -1.69, "rev-vdW-DF2": -1.33, "optB88-vdW": -1.57}, {"member": "bare Pt(111)", "note": "It's held by a transfer of charge, with no bond, and so this depends on its coverage.", "r²SCAN+rVV10": -0.94, "rev-vdW-DF2": -0.76, "optB88-vdW": -1.02}, {"member": "bare Ru(0001)", "note": "It binds more strongly beyond a barrier to its entry. It's held by a transfer of charge, with no bond, and so this depends on its coverage.", "r²SCAN+rVV10": -1.47, "rev-vdW-DF2": -1.14, "optB88-vdW": -1.36}, {"member": "bare cubic TaN(100), distorted", "note": "It's held by a transfer of charge, with no bond, and so this depends on its coverage. Our TaN(100) has only three planes, which may be too few. ", "r²SCAN+rVV10": -1.55, "rev-vdW-DF2": -1.16, "optB88-vdW": -1.43}]}, {"quantity": "the energy of the fastest reaction's top on the full layer, from the reactants, in eV"}, {"quantity": "the whole precursor's adsorption energy on the layer with one molecule missing, in eV", "methods_and_checks": ["Plane-wave PAW DFT on slabs in the DFT code. Learned potentials proposed the structures, r²SCAN+rVV10 converged them, and any other method is a single point on those. Energies have no zero-point terms. Each member has the fastest of its searched reactions, by transition-state theory at 250 °C and 10 Pa, so the sort can change along the series. A product can fall back until its by-product leaves, or until a further step uses it up, which is assumed to take a second. An H atom that splits off an arriving molecule on a metal is assumed not to return. The layer is one packing in a small periodic cell, on an ideal slab, and a missing molecule repeats in every cell. A real layer has a range of gaps, and boundaries and dirt, and can spread aside to make room. A co-reactant can also change it, as by hydrolysing a silane's remaining ligands. So these numbers don't say whether a real film grows. No barrier in a layer has been checked against a measurement. Forty cases on layers were searched again, from another seed and with twice the effort. In r²SCAN+rVV10, 76 bound states moved by 0.06 eV on average (5% of the binding), and three were lower by 0.2 to 0.9 eV. 126 reactions' tops moved by 0.15 eV (13% of their mean distance from the gas's level): 12 were lower by 0.2 to 1.3 eV, and 14 higher by 0.2 to 1.0. So the fastest rate at 250 °C moved over a hundredfold on 17 of 75 faces. Both searches share their potentials and their rules for sites, and can miss the same path. These are calculated steps on ideal slabs, and no forecast of whether or where a film grows, even where the methods agree. A rule that we built on such steps called 22 of 50 published cases of selective deposition rightly (44%), where always saying “no selectivity” gets 25."], "members": [{"member": "bare Co(0001)", "note": "It binds more strongly beyond a barrier to its entry. It's held by a transfer of charge, with no bond, and so this depends on its coverage.", "r²SCAN+rVV10": -1.34, "rev-vdW-DF2": -1.07, "optB88-vdW": -1.38}, {"member": "bare Mo(110)", "note": "It's held by a transfer of charge, with no bond, and so this depends on its coverage.", "r²SCAN+rVV10": -1.83, "rev-vdW-DF2": -1.4, "optB88-vdW": -1.67}, {"member": "bare Pt(111)", "note": "It binds more strongly beyond a barrier to its entry. It's held by a transfer of charge, with no bond, and so this depends on its coverage.", "r²SCAN+rVV10": -1.18, "rev-vdW-DF2": -0.78, "optB88-vdW": -0.97}, {"member": "bare Ru(0001)", "r²SCAN+rVV10": -4.31, "rev-vdW-DF2": -3.63, "optB88-vdW": -3.72}, {"member": "bare W(110)", "r²SCAN+rVV10": -4.65, "rev-vdW-DF2": -4.05, "optB88-vdW": -3.97}, {"member": "bare cubic TaN(100), distorted", "note": "Our TaN(100) has only three planes, which may be too few. ", "r²SCAN+rVV10": -4.17, "rev-vdW-DF2": -3.1, "optB88-vdW": -3.68}]}, {"quantity": "the energy of the fastest reaction's top on the layer with one molecule missing, from the reactants, in eV"}]}